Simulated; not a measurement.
{"title": "Diffusion of Al through ε-TaN, as an interstitial", "series": ["Al in conducting nitrides, between the sites", "Guests in ε-TaN, between the sites"], "method": "Plane-wave PAW DFT in our DFT code, in a neutral periodic cell of the ideal crystal, of fixed size, at 0 K, with no zero-point energy or spin–orbit coupling. The learned potential PET-OMat-S 1.0 proposed starting structures, and gives none of the values. r²SCAN relaxed them with quicker settings: a 2×2×2 k-mesh, a smearing of 0.2 eV, coarser grids, larger cores for a host's late metals, and plane waves that fade out around 390 eV. r²SCAN's energies are single points at those structures, on a 5×4×4 mesh (interpolated from a coarser one) with that cutoff at 510 eV and a search for lower electronic and magnetic states, and are extrapolated from a smearing of 0.1 eV to none. PBEsol, RPBE and optB86b-vdW gave single points on the coarse mesh, with spin only where r²SCAN has moments and with those structures stretched to each one's own lattice, and take r²SCAN's correction for the mesh. Tantalum has 13 valence electrons. ", "search": "The potential found 19 forms and tried 83 paths between them. r²SCAN then made 22 relaxations, screened the saddles that could matter by single points, and made 22 climbing-image elastic bands, from bent starts. No saddle's vibrations were calculated. The search lets the guest push out a host atom that stays near, but adds no other defect to the ideal crystal. This is diffusion through the perfect lattice, while in a real film grain boundaries are often much faster.", "definitions": "The migration barrier is the highest saddle of the lowest path found on which the guest can travel without end, over the defect's lowest form. The highest saddle over the guest's own element is the solution energy plus the barrier. The guest comes from face-centred cubic Al. A relaxation volume is by how much the defect would swell the crystal at a fixed shape (which the bulk modulus also assumes), and directions are on the conventional cell's three axes.", "known_errors": "Interstitials' barriers in compounds haven't been checked against measurements. In tests, a final mesh 1.6 times as dense moved 9 barriers by 0.01 eV on average (0.4% of their size, and 0.03 eV at most), and 21 vacancies' formation energies by 0.03 eV on average (1.4% of their size, and 0.13 eV at most). Cells of twice the size moved 14 barriers by 0.09 eV on average (3.0% of their size, and 0.39 eV at most), and 12 vacancies' formation energies by 0.07 eV on average (2.3% of their size, and 0.29 eV at most). VASP in our DFT code's place moved 7 barriers by 0.01 eV on average (0.3% of their size, and 0.02 eV at most), and 4 vacancies' formation energies by 0.01 eV on average (0.3% of their size, and 0.02 eV at most). The search can miss a lower path or form. Of 53 routes that a test searched again, twice as hard and with other potentials, 4 ended with a saddle or a resting form over 0.1 eV lower, and 2 with one that much higher, by up to 23% of the barrier. ", "doubts": ["Some of these results are doubtful; see the notes after them."], "host": {"name": "ε-TaN", "structure": "the hexagonal ε phase", "space_group": "P-62m (189)", "r²SCAN lattice constants, Å": [5.201, 5.201, 2.909], "r²SCAN bulk modulus, GPa": 324, "supercell": "270 sites, at least 14.55 Å from their images", "formation energy, eV per atom": {"r²SCAN": -1.35, "PBEsol": -1.34, "RPBE": -0.98, "optB86b-vdW": -1.34}, "r²SCAN mean Bader charges, e": {"Ta": 1.72, "N": -1.72}, "r²SCAN chemical potentials, in eV from the pure elements'": {"Ta-rich": {"Ta": 0.0, "N": -2.7}, "N-rich": {"Ta": -2.7, "N": 0.0}}}, "values": {"migration barrier, eV": {"r²SCAN": 2.0, "PBEsol": 1.76, "RPBE": 1.85, "optB86b-vdW": 1.69}, "solution energy, eV": {"r²SCAN": 8.16, "PBEsol": 7.97, "RPBE": 7.76, "optB86b-vdW": 7.8}, "highest saddle over the guest's own element, eV": {"r²SCAN": 10.16, "PBEsol": 9.74, "RPBE": 9.61, "optB86b-vdW": 9.49}, "directions": "That barrier is for travel along [0 0 1] or any equivalent.", "migration barrier in all three dimensions, eV": {"r²SCAN": 2.36, "PBEsol": 2.14, "RPBE": 2.06, "optB86b-vdW": 2.09}, "agreement": "r²SCAN, PBEsol, RPBE and optB86b-vdW put the migration barrier from 1.69 to 2.00 eV, a spread of 16% of r²SCAN's value."}, "rates": {"about": "Each is log₁₀ of a rate in s⁻¹, as ν exp(−E/kT) with that functional's energy. ν is 2.3 THz, the frequency in a sine-shaped well of the limiting hop's r²SCAN height, length and mass. That leaves out the entropy and the number of equivalent hops, which can add two or more decades, and an error of 0.1 eV is 0.75 decades at 400 °C.", "one interstitial's passages over the highest saddle": {"100 °C": {"r²SCAN": -14.7, "PBEsol": -11.5, "RPBE": -12.6, "optB86b-vdW": -10.5}, "400 °C": {"r²SCAN": -2.6, "PBEsol": -0.8, "RPBE": -1.5, "optB86b-vdW": -0.3}, "800 °C": {"r²SCAN": 3.0, "PBEsol": 4.1, "RPBE": 3.7, "optB86b-vdW": 4.4}}}, "the lowest form, in r²SCAN": {"form": "The guest lies off the sites, 1.12 Å from the nearest. Empty or shared sites: Ta (1.1 Å from the guest), N (3.1 Å from the guest). An atom of N (2.1 Å from the guest) lies off the sites, 2.01 Å from an atom of Ta. An atom of Ta (2.3 Å from the guest) lies off the sites, 2.01 Å from an atom of N.", "guest's nearest atoms' distances, Å": {"N": [1.8, 1.94, 2.07, 2.09], "Ta": [2.3]}, "guest's Bader charge, e": 2.19, "guest's Bader volume, Å³": 4.4, "guest's moment, μB": 0.0, "relaxation volume, Å³": 15.7, "atoms around the guest (x y z from it, Å)": "N -1.43 -1.09 0.10; N 1.61 1.08 0.03; N -1.37 1.06 -1.14; N 1.23 -1.68 0.06; Ta -0.35 2.27 0.10; Ta -0.34 -2.12 -1.45; Ta -0.34 -2.10 1.57; Ta 2.30 -0.46 -1.44; Ta 2.29 -0.44 1.54; Ta -0.29 1.07 -2.88; Ta -0.35 1.10 2.91; Ta -2.89 -0.43 -1.37; N -1.31 -0.77 -2.89; N -1.33 -0.71 2.95; Ta -2.94 -0.45 1.53"}, "the highest saddle, in r²SCAN": {"on a hop in which": "the guest moves 1.15 Å, an atom of Ta moves 1.12 Å and an atom of Ta moves 1.09 Å", "guest's nearest atoms' distances, Å": {"N": [1.94, 1.94], "Ta": [2.26, 2.31]}, "guest's Bader charge, e": 1.88, "guest's Bader volume, Å³": 5.4, "guest's moment, μB": 0.01, "relaxation volume, Å³": 14.2, "atoms around the guest (x y z from it, Å)": "N -0.27 1.57 -1.11; N -0.27 -1.57 -1.11; Ta 1.09 0.00 -1.99; Ta 0.83 0.00 2.16; N -0.30 1.73 1.82; N -0.30 -1.73 1.82; Ta -2.01 1.52 0.36; Ta -2.01 -1.53 0.36; N -2.50 0.00 -1.14; Ta 0.72 2.97 0.37; Ta 0.72 -2.98 0.37; N -2.50 0.00 1.83; N 2.94 0.00 -1.15; N 2.83 0.00 1.86"}, "path": {"about": "Energies here are r²SCAN's with the quicker settings, over form A, which is the lowest with the final ones. These hops can be repeated without end, and each round advances the guest by 2.91 Å along [0 0 1] on average.", "forms": {"A": {"energy, eV": 0.0, "form": "The guest lies off the sites, 1.12 Å from the nearest. Empty or shared sites: Ta (1.1 Å from the guest), N (3.1 Å from the guest). An atom of N (2.1 Å from the guest) lies off the sites, 2.01 Å from an atom of Ta. An atom of Ta (2.3 Å from the guest) lies off the sites, 2.01 Å from an atom of N."}, "B": {"energy, eV": 1.26, "form": "The guest lies off the sites, 1.24 Å from the nearest. Empty or shared site: Ta (1.2 Å from the guest). An atom of Ta (2.3 Å from the guest) lies off the sites, 2.11 Å from an atom of N."}, "C": {"energy, eV": 1.58, "form": "The guest lies off the sites, 1.73 Å from the nearest."}, "D": {"energy, eV": 1.41, "form": "The guest lies off the sites, 0.79 Å from the nearest. Empty or shared sites: Ta (0.8 Å from the guest), Ta (3.7 Å from the guest). An atom of Ta (2.3 Å from the guest) lies off the sites, 2.23 Å from an atom of N. An atom of Ta (4.9 Å from the guest) lies off the sites, 2.14 Å from an atom of N."}, "E": {"energy, eV": 1.5, "form": "The guest lies off the sites, 1.26 Å from the nearest. Empty or shared site: Ta (1.3 Å from the guest). An atom of Ta (2.2 Å from the guest) lies off the sites, 1.96 Å from an atom of N."}}, "hops": [{"from": "B", "to": "C", "in which": "the guest moves 1.21 Å", "top, eV": 1.67}, {"from": "C", "to": "D", "in which": "the guest moves 1.15 Å, an atom of Ta moves 1.12 Å and an atom of Ta moves 1.09 Å", "top, eV": 1.94}, {"from": "D", "to": "E", "in which": "an atom of Ta moves 1.44 Å, the guest moves 1.27 Å and an atom of Ta moves 1.15 Å", "top, eV": 1.88}, {"from": "E", "to": "E", "in which": "an atom of Ta moves 0.96 Å", "top, eV": 1.59}, {"from": "E", "to": "D", "in which": "an atom of Ta moves 1.44 Å, the guest moves 1.27 Å and an atom of Ta moves 1.15 Å", "top, eV": 1.88}, {"from": "D", "to": "C", "in which": "the guest moves 1.15 Å, an atom of Ta moves 1.12 Å and an atom of Ta moves 1.09 Å", "top, eV": 1.94}, {"from": "C", "to": "B", "in which": "the guest moves 1.21 Å", "top, eV": 1.67}]}, "notes_on_the_results": {"doubts": ["The search stopped with hops still untried that might give a lower path."]}, "run_times": ["r²SCAN relaxation of the perfect supercell, in our DFT code (270 atoms): 568 s on 16 vCPUs (AMD EPYC).", "r²SCAN single points at the full cutoff, on the fine mesh with a search for lower electronic states, and on the coarse mesh, in our DFT code (270 atoms): 63 s on one H200.", "single points in PBEsol, RPBE, optB86b-vdW, in our DFT code (270 atoms): 1,193 s on 8 vCPUs (AMD EPYC).", "relaxations of a reference crystal or molecule in each functional, in our DFT code, 8 runs (1 to 6 atoms): 5 to 84 s each on 8 vCPUs (AMD EPYC, Intel Xeon).", "a search for forms and paths with the learned potential PET-OMat-S 1.0, which only proposes structures (271 atoms): 4,329 s on 8 vCPUs (AMD EPYC).", "a stretch of the search for the lowest path, which is many r²SCAN relaxations and elastic bands, in our DFT code, 20 runs (271 atoms): 2,805 to 14,766 s each on 16 vCPUs (AMD EPYC, Intel Xeon).", "a stretch of the search for the lowest path, which is many r²SCAN relaxations and elastic bands, in our DFT code (271 atoms): 391 s on one H100.", "r²SCAN single points at the full cutoff, on the fine mesh with a search for lower electronic states, and on the coarse mesh, in our DFT code, 4 runs (271 atoms): 79 to 180 s each on one H100.", "single points in PBEsol, RPBE, optB86b-vdW, in our DFT code (271 atoms): 153 s on one H100.", "single points in HSE06, in our DFT code (271 atoms): 515 s on one H100."]}